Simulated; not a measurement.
{"formula": "Ba4Sb2O", "space_group": "I4mm", "property": "lattice thermal conductivity", "of": {"temperature_K": 300}, "method": {"name": "the phonons' Boltzmann equation with three-phonon, four-phonon and isotope scattering, and wave-like tunnelling between branches, on forces from r²SCAN+rVV10", "program": "The DFT code, phono3py 4.13 and FourPhonon 1.3, with our own scripts for the force constants", "known_error": "In our test of r²SCAN near 300 K on 44 crystals that are bonded in three dimensions, it lay typically 13% above single crystals' measured values and 50% above polycrystals', and one in ten was off by a factor of 2."}, "notes": ["The crystal is taken as perfectly ordered, and any mixing of its elements on one kind of site, as in a solid solution, would usually lower the conductivity, and greatly if their masses differ widely.", "The conductivity is a mean over directions, for the perfect lattice as it is at 0 K, whether or not that survives to this temperature.", "The force constants were fitted to the forces in 148 randomly displaced supercells, with Born charges found by perturbation theory with r²SCAN.", "The strongest bonds set the cubic forces' share, which says little of a loosely held atom.", "The carriers' medians are weighted by the heat that each mode carries, and that of the free path needn't be the product of the other two. These medians follow whichever modes still carry the heat, so more scattering can raise them.", "Branches are counted from the lowest at each wavevector.", "The phonons' mesh has 2,250 wavevectors, and a listed mode's share of the heat is that of all its equivalent wavevectors together. The modes nearest Γ also stand for the longer waves that the mesh misses, so their shares, and those of the lowest frequencies, depend on the mesh.", "Tunnelling between branches is in the conductivity, and is left out of the shares of the heat and of the medians.", "An element's sites are numbered in the order in which the structure lists them.", "Wavevectors q are in the reciprocal axes of the conventional cell.", "The values leave out spin–orbit coupling.", "The remaining notes are on the crystal's structure and ground state.", "Without spin–orbit coupling, a narrow gap in r²SCAN+rVV10 of a compound of Sb, Te, Hg or Tl can be too wide as well as too narrow.", "With spin–orbit coupling a gap in r²SCAN+rVV10 is usually too narrow, so it needn't be nearer the real one than the gap without."], "values": {"conductivity_W_per_m_K": 1.3, "conductivity_by_axis_W_per_m_K": {"a": 1.4, "b": 1.4, "c": 1.0}, "isotopically_pure_conductivity_W_per_m_K": 1.3, "conductivity_in_100_nm_grains_W_per_m_K": 0.96, "conductivity_by_axis_within_one_100_nm_grain_W_per_m_K": {"a": 1.1, "b": 1.1, "c": 0.63}, "frequency_below_which_heat_is_carried_in_100_nm_grains_cm-1": {"50%": 43, "90%": 202}, "percent_of_heat_by_the_lowest_three_branches_in_100_nm_grains": 56, "lattice_thermal_diffusivity_mm2_per_s": 1.2, "isochoric_heat_capacity_MJ_per_m3_K": 1.12, "heat_carriers": {"median_free_path_nm": 21, "median_speed_km_per_s": 1.8, "median_lifetime_ps": 9.7, "percent_of_heat_capacity_that_carries_half_the_heat": 1.1}, "frequency_below_which_heat_is_carried_cm-1": {"50%": 31, "90%": 125}, "percent_of_heat_by_frequency_cm-1": {"0 to 50": 68, "50 to 100": 20, "100 to 150": 4, "150 to 200": 0, "200 to 250": 2, "250 to 300": 4, "over 300": 2}, "percent_of_heat_by_branch": {"1": 26, "2": 21, "3": 21, "4": 2, "5": 4, "6": 1, "7 to 21": 25}, "modes_that_carry_the_most_heat": [{"branch": 1, "at": "q = (1/15, 0, 0)", "equivalent_wavevectors": 4, "frequency_cm-1": 8, "speed_km_per_s": 1.9, "lifetime_ps": 210, "percent_of_heat": 3.8}, {"branch": 3, "at": "q = (1/15, 0, 1/5)", "equivalent_wavevectors": 8, "frequency_cm-1": 19, "speed_km_per_s": 3.4, "lifetime_ps": 32, "percent_of_heat": 2.8}, {"branch": 2, "at": "q = (0, 0, 1/5)", "equivalent_wavevectors": 2, "frequency_cm-1": 7, "speed_km_per_s": 1.8, "lifetime_ps": 400, "percent_of_heat": 2.5}, {"branch": 1, "at": "q = (0, 0, 1/5)", "equivalent_wavevectors": 2, "frequency_cm-1": 7, "speed_km_per_s": 1.8, "lifetime_ps": 400, "percent_of_heat": 2.5}, {"branch": 3, "at": "q = (1/15, 0, 0)", "equivalent_wavevectors": 4, "frequency_cm-1": 15, "speed_km_per_s": 3.5, "lifetime_ps": 37, "percent_of_heat": 2.2}, {"branch": 3, "at": "q = (0, 0, 1/5)", "equivalent_wavevectors": 2, "frequency_cm-1": 12, "speed_km_per_s": 3.3, "lifetime_ps": 100, "percent_of_heat": 2.1}, {"branch": 1, "at": "q = (1/15, 0, 1/5)", "equivalent_wavevectors": 8, "frequency_cm-1": 11, "speed_km_per_s": 1.9, "lifetime_ps": 72, "percent_of_heat": 2.0}, {"branch": 1, "at": "q = (1/15, 1/15, 0)", "equivalent_wavevectors": 4, "frequency_cm-1": 11, "speed_km_per_s": 1.9, "lifetime_ps": 120, "percent_of_heat": 1.8}], "heat_capacity_weighted_anharmonic_linewidth_percent_of_frequency": 3.6, "cubic_forces_at_classical_thermal_displacements_percent_of_harmonic": 19, "four_phonon_percent_of_heat_carrying_phonons_scattering": 9, "tunnelling_percent_of_conductivity": 8}, "structure": {"cell": {"a": 5.221, "c": 18.496}, "sites": [["Ba", "2a", 0, 0, 0], ["Ba", "2a", 0, 0, 0.3454], ["Ba", "4b", 0, 0.5, 0.1652], ["Sb", "2a", 0, 0, 0.5298], ["Sb", "2a", 0, 0, 0.8033], ["O", "2a", 0, 0, 0.1463]], "relaxed_in": "r²SCAN+rVV10", "starting_structure": "a guess, made by putting other elements into another crystal's structure, and relaxing or resizing it with learned potentials"}, "ground_state": {"method": "r²SCAN+rVV10", "program": "dft", "energy_above_hull_meV_per_atom": 0, "magnetic_order": "none"}, "notes_on_the_results": {"notes": ["The conductivity would be 10% higher without four-phonon scattering, and 1% lower in the relaxation-time approximation.", "Our own correction for the longest sound waves, which phono3py's mesh samples poorly, gives 10% of the conductivity.", "The grains' walls are taken to scatter every phonon. The conductivity in grains includes 0.11 W/(m K) of tunnelling, which was calculated again with the walls' scattering added to the modes' widths. The values by axis within one grain include tunnelling.", "Tunnelling isn't calculated again for the mean values without four-phonon scattering and with one isotope of each element, but is held at 0.11 W/(m K).", "By the fitted force constants, the lowest optical mode at Γ is 52 cm⁻¹, moving the atoms mostly perpendicular to c, with 87% of its kinetic energy on Ba (67% on Ba2 and 20% on Ba3) and 13% on Sb; and the lowest mode of the waves that double the cell, at the zone-boundary point q = (0, 0, 1), is 25 cm⁻¹, moving the atoms mostly perpendicular to c, with 64% of its kinetic energy on Ba (47% on Ba3 and 13% on Ba1) and 34% on Sb (18% on Sb1 and 15% on Sb2). Under 40 cm⁻¹ the fit can be off by tens of cm⁻¹, and can hide a weak instability. A mode can be low because its atoms are heavy, so these shares needn't show which atom is held most loosely.", "A separate calculation of its harmonic spectrum, by frozen waves, found no imaginary mode at its own wavevectors."]}, "run_times": {"this_property": ["Drawing of randomly displaced supercells: 1 s on 4 vCPUs (AMD EPYC).", "r²SCAN+rVV10 single point, 148 runs: from 6 s (21 atoms, 12 k-points) to 17 s (35 atoms, 12 k-points) on 16 vCPUs (AMD EPYC), summing to 27 min.", "r²SCAN+rVV10 single point, 4 runs (21 atoms, 8 k-points): 15 to 18 s each on 4 vCPUs (AMD EPYC), summing to 65 s.", "r²SCAN DFPT permittivity and Born charges with their ground state (7 atoms, 100 k-points, 600-point k-mesh for the density and further k-points of its own for the field's response): 41 s on 16 vCPUs (AMD EPYC).", "phono3py and FourPhonon, phonon Boltzmann transport with three-phonon scattering and randomly sampled four-phonon processes, after a fit of force constants to given forces (7 atoms, 2,250 three-phonon q-points): 4.4 min on 16 vCPUs (AMD EPYC).", "Together these used 8.7 vCPU-hours."]}}